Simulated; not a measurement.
{"series": "Adsorption of H2O2 on hydroxylated HfO₂", "what_changes": "its form and face", "about": "These values are gathered from the members' own records, and the series may have further members that aren't given here. A pair of members is compared in the methods that have both. The methods disagree on it if two put it in opposite orders, each by more than any stated margin, and it's otherwise too close to tell if one is within that margin. Signs are counted likewise. A percentage is null where the mean size is within the margin. Agreement between methods doesn't show that they're right.", "quantities": [{"quantity": "adsorption energy, in eV", "methods_and_checks": ["Plane-wave PAW DFT, with one adsorbate in a periodic slab's cell. A learned potential proposed the poses, r²SCAN+rVV10 relaxed the best, and the other functionals took its lowest structure, which they relaxed again on metals and left as it was elsewhere, so another form may be lower in them. Each value is for the lowest structure found in which the adsorbate stays whole, counted from the clean slab and the free adsorbate, and is negative for binding. A member that reacted in every start, or in effect in its lowest structure, is missing. Reactions weren't searched for and no barrier was calculated, so a member with no remark on a lower product may be only metastable too. Members can also differ in their cell, as each one's coverage shows, and unlike surfaces in their slab's thickness and in how fully they're ended."], "members": [{"member": "hydroxylated monoclinic HfO₂(-111), with 2.3 terminal OH and 2.3 bridging OH per nm²", "note": "0.8 per nm²; O bonded to the surface's Hf at 2.30 Å, hydrogen-bonded; its class is unchecked against measurements", "r²SCAN+rVV10": -1.59, "rev-vdW-DF2": -1.4, "RPBE-D3": -1.26, "HSE06-D3": -1.45, "ωB97M-V": -1.54}, {"member": "hydroxylated monoclinic HfO₂(001), with 7.6 bridging OH per nm²", "note": "0.9 per nm²; O bonded to the surface's Hf at 2.38 Å, hydrogen-bonded; its class is unchecked against measurements", "r²SCAN+rVV10": -1.29, "rev-vdW-DF2": -1.11, "RPBE-D3": -0.92, "HSE06-D3": -1.12, "ωB97M-V": -1.18}, {"member": "amorphous HfO₂ with 6.7 OH per nm²", "note": "0.8 per nm²; O bonded to the surface's Hf at 2.38 Å, hydrogen-bonded, reaching below the outermost atoms; its class is unchecked against measurements", "r²SCAN+rVV10": -1.34, "rev-vdW-DF2": -1.16, "RPBE-D3": -0.97, "HSE06-D3": -1.18, "ωB97M-V": -1.22}], "agreement": {"margin": 0.05, "all methods": {"on_each_member's_sign": {"agree": 3, "disagree": 0}, "on_each_pair's_order": {"agree": 2, "disagree": 0, "too_close_to_tell": 1}}, "rev-vdW-DF2 against r²SCAN+rVV10": {"on_each_member's_sign": {"agree": 3, "disagree": 0}, "on_each_pair's_order": {"agree": 2, "disagree": 0, "too_close_to_tell": 1}, "mean_difference": 0.183, "mean_absolute_difference_as_percent_of_the_mean_size": 13.0, "mean_absolute_difference_in_changes_between_members_as_percent_of_their_mean_size": 3.3}, "RPBE-D3 against r²SCAN+rVV10": {"on_each_member's_sign": {"agree": 3, "disagree": 0}, "on_each_pair's_order": {"agree": 2, "disagree": 0, "too_close_to_tell": 1}, "mean_difference": 0.357, "mean_absolute_difference_as_percent_of_the_mean_size": 25.4, "mean_absolute_difference_in_changes_between_members_as_percent_of_their_mean_size": 13.3}, "HSE06-D3 against r²SCAN+rVV10": {"on_each_member's_sign": {"agree": 3, "disagree": 0}, "on_each_pair's_order": {"agree": 2, "disagree": 0, "too_close_to_tell": 1}, "mean_difference": 0.157, "mean_absolute_difference_as_percent_of_the_mean_size": 11.1, "mean_absolute_difference_in_changes_between_members_as_percent_of_their_mean_size": 10.0}, "ωB97M-V against r²SCAN+rVV10": {"on_each_member's_sign": {"agree": 3, "disagree": 0}, "on_each_pair's_order": {"agree": 2, "disagree": 0, "too_close_to_tell": 1}, "mean_difference": 0.0933, "mean_absolute_difference_as_percent_of_the_mean_size": 6.6, "mean_absolute_difference_in_changes_between_members_as_percent_of_their_mean_size": 23.3}}}]}